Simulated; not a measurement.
{"reaction": "TaCl5 + SiCl2 → Ta(SiCl3)Cl4", "what": "Insertion in the gas: SiCl2 inserts into the Ta–Cl bond.", "about": "One reaction of two uncharged molecules in the gas. The first is a precursor for atomic layer or chemical vapour deposition, a fragment of one or the product of its earlier exchanges, and the other a co-reactant, etchant, by-product or radical that it may meet. Such reactions run where doses overlap, and are only analogues of those on a surface. The reaction was listed by rule, so the same pair may react faster in another way, and its molecules may never have been made. Each is taken as a monomer, though some, such as BH3 and many of Al's, dimerise. Formulas show which atoms are joined, and no multiple bonds.", "method": {"program": "PySCF 2.15.1, in Gaussian basis sets with density fitting. Elements beyond Kr have scalar-relativistic core potentials, and lighter ones no relativity.", "search": "The learned potential OrbMol-v2 searched each molecule's shapes, conformers and spins. It sought the path from random guesses with the bonds half made, and by drawing the free molecules together, and followed each saddle down on both sides. Isomers of one complex are taken to interconvert freely.", "structures": "The lowest few forms of each molecule and the lowest path's saddles were relaxed in ωB97X-D3(BJ), in def2-TZVP with def2-SVP on C and H. So were that path's intermediates, and the reactants' complex and the deepest one where the potential binds them by over 34 kJ/mol, in one whole spin. That functional also gave the harmonic vibrations (by finite differences), the dipoles, the Mayer bond orders and the Hirshfeld charges, whose free atoms are spherical, spin-restricted Hartree–Fock ones.", "energies": "Single points on those structures in def2-TZVPD, with no counterpoise correction. ωB97M-V is the main method, and each molecule has the spin that is lowest in it. Open shells are unrestricted, and so is a singlet saddle, pair's complex or molecule with a partly filled d shell, where ωB97X-D3(BJ) finds that lower. Those states were tested for stability only in that functional, from which the others start. The d⁰ molecules of Cr, Ru and Os were tested too, unless a doubt says otherwise, but are taken as open shells only where all four functionals prefer that by 8 kJ/mol or more, since exact exchange favours it. Other singlet molecules are restricted and untested. r²SCAN has no exact exchange, and usually puts barriers too low. Spin–orbit coupling is left out, but for the levels of free O, OH and halogen atoms, which are from separate first-order PBE0 runs in our DFT code.", "CCSD(T)": "On restricted Hartree–Fock orbitals with a frozen core, in def2-TZVPP, plus MP2's change on going to def2-QZVPP. It isn't extrapolated to a complete basis. Transition metals' outer s and p shells, and the d shells of Ga to Br and In to I, are correlated in these valence bases with no counterpoise correction, which overbinds their saddles and complexes (by up to 26 kJ/mol, or 39%, in a few tests in MP2).", "thermal_terms": "Ideal gases at 1 bar, of rigid rotors with unscaled harmonic vibrations, each in one conformer. The entropy of modes under about 100 cm⁻¹ is damped by Grimme's formula. All the methods share these terms.", "rates": "Transition-state theory from the free reactants over each saddle, with Eckart's tunnelling. That is in series with their meeting, as hard spheres 5 Å across, and with the products' parting, by detailed balance with such a meeting (or for a single product, with its falling apart at kT/h). They're forward rates, in the limit of high pressure, with any complex in a steady state. An error of 10 kJ/mol changes one eightfold at 300 °C. The shared entropies' error can be tenfold too, and isn't in the spread."}, "known_errors": ["Against measurements on small molecules, ωB97M-V missed three of our five marks. Its reaction enthalpies are off by 7 kJ/mol on average (8%) in 27 cases with no transition metal, which passed, and by 20 (24%) in 14 with one, which missed. Its 16 rates of abstraction are off threefold on average, which passed. Its 12 other rates are off twentyfold, and their changes between like cases by 106%, which missed. The worst are its only two of transition metals: Ti(NMe2)4 with NH3 is ten million times too slow, for no known reason, and Fe(CO)4 with H2, which changes spin, 20,000 times too fast. Its 20 activation energies are off by 7 kJ/mol (42%), which missed. In that order CCSD(T), which lacks that Ti case, is off by 6%, 16%, elevenfold, eightfold and 21%. Four more cases have no calculated rate. Nearly all the rates are of silanes and germanes, and none is of Mo, W, Ru, Rh or Ir, nor of an exchange between centres, a silylation, an addition to an oxo or a transfer of O.", "In 47 random cases with a rate, most of them small, a separate search from other random starts gave one over ten times higher in 1 (2%), by 300,000 times, and over ten times lower in 2.", "DFT refines only the potential's lowest saddle for a stage, unless that fails. "], "molecules": {"TaCl5": {"spin": "singlet", "reacting_bonds": ["Ta–Cl 2.27 Å, order 1.22"], "charges_e": ["Ta +0.61"], "dipole_D": 0.0, "symmetry_number": 6}, "SiCl2": {"spin": "singlet", "dipole_D": 0.89, "symmetry_number": 2}, "Ta(SiCl3)Cl4": {"spin": "singlet", "reacting_bonds": ["Ta–Si 2.56 Å, order 0.85", "Si–Cl 2.03 Å, order 1.24"], "charges_e": ["Ta +0.47", "Si +0.20"], "dipole_D": 0.52, "symmetry_number": 1}}, "the_parted_bond_in_the_product": "Ta–Cl 4.09 Å, order 0.03", "reaction_enthalpy_at_298_K_kJ_mol": {"ωB97M-V": -106.9, "PW6B95-D3(BJ)": -116.5, "PBE0-D3(BJ)": -125.1, "r²SCAN-D4": -117.7, "CCSD(T)": -111.8, "range": "18.2 kJ/mol, 16% of their mean size", "signs": "agree"}, "of_which_zero_point_kJ_mol": 6.4, "reaction_entropy_at_298_K_J_mol_K": -171.2, "ωB97M-V_reaction_free_energy_at_1_bar_kJ_mol": {"100 °C": -42.5, "200 °C": -24.6, "300 °C": -6.9, "400 °C": 10.7}, "paths": [{"whole_spin": "singlet", "tries": 64, "path": "The lowest found. A lower one may exist.", "stages": [{"no_barrier": "On the potential the free reactants can fall together into the product with no barrier. ωB97X-D3(BJ) single points at 26 places on that approach, from +1 to -159 kJ/mol over those molecules in their lowest spins, show none over 4 kJ/mol, though one between two of them wouldn't show, and that functional and basis tend to bind more than ωB97M-V does."}], "lowest_complexes_found": [{"what": "the reactants' complex", "enthalpy_over_the_free_reactants_at_298_K_kJ_mol": {"ωB97M-V": -50.3, "PW6B95-D3(BJ)": -56.6, "PBE0-D3(BJ)": -56.1, "r²SCAN-D4": -49.8, "range": "6.8 kJ/mol, 13% of their mean size", "signs": "agree"}, "entropy_at_298_K_J_mol_K": -166.3, "parting": ["Ta–Cl 2.53 Å, order 0.58"], "forming": ["Ta–Si 3.52 Å, order 0.00", "Si–Cl 2.34 Å, order 0.65"], "other_bonds_between_the_two": ["Ta–Cl 2.53 Å, order 0.58"], "charge_on_the_first_reactants_atoms_e": 0.02}]}], "rates": {"no_saddle": "The methods enter only by the reaction's free energy, so their agreement says nothing of the rate's error.", "°C": [100, 200, 300, 400], "log10_rate_constant_cm3_per_molecule_and_s": {"hard spheres": [-9.6, -9.5, -9.5, -9.5]}, "ωB97M-V_log10_chance_per_collision": [0.0, 0.0, 0.0, 0.0], "ωB97M-V_limited_at_300_°C_by": "the reactants' meeting, so this is only a ceiling, and the need to line up can make the real rate far lower"}, "doubts": ["A single product has to lose its energy in collisions, so at a reactor's low pressure the rate can be far lower, or the product may fall apart in another way."], "notes_on_the_results": {"doubts": ["In the product an atom bridges the metal and a Si (Si–Cl 2.11 Å, order 0.98), which its formula doesn't show."]}, "run_times": ["search over shapes, conformers and spins, with the learned potential OrbMol-v2, 3 runs (3 to 9 atoms): 10 to 36 s each on 4 vCPUs (AMD EPYC).", "ωB97X-D3(BJ) relaxations and vibrations, and single points in four functionals, in PySCF (6 atoms): 623 s on 8 vCPUs (AMD EPYC).", "ωB97X-D3(BJ) relaxations and vibrations, and single points in four functionals, in PySCF (3 atoms): 74 s on 4 vCPUs (AMD EPYC).", "ωB97X-D3(BJ) relaxations and vibrations, and single points in four functionals, in PySCF (9 atoms): 2,107 s on 16 vCPUs (AMD EPYC).", "search for a reaction's path, with the learned potential OrbMol-v2 (9 atoms): 145 s on 16 vCPUs (AMD EPYC).", "ωB97X-D3(BJ) single points along a path, in PySCF (9 atoms): 424 s on 16 vCPUs (Intel Xeon).", "ωB97X-D3(BJ) relaxation of a complex, its vibrations, and single points in four functionals, in PySCF (9 atoms): 1,073 s on 16 vCPUs (AMD EPYC).", "CCSD(T) in a triple-zeta basis, and MP2 in that and a quadruple-zeta one, in PySCF (6 atoms): 460 s on 16 vCPUs (AMD EPYC).", "CCSD(T) in a triple-zeta basis, and MP2 in that and a quadruple-zeta one, in PySCF (3 atoms): 32 s on 4 vCPUs (AMD EPYC).", "CCSD(T) in a triple-zeta basis, and MP2 in that and a quadruple-zeta one, in PySCF (9 atoms): 2,092 s on 32 vCPUs (AMD EPYC)."]}